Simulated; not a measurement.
{"series": "Adsorption of Ti(NMe2)4 on β-Ga₂O₃(010)", "what_changes": "how the surface is ended", "about": "These values are gathered from the members' own records, and the series may have further members that aren't given here. A pair of members is compared in the methods that have both. The methods disagree on it if two put it in opposite orders, each by more than any stated margin, and it's otherwise too close to tell if one is within that margin. Signs are counted likewise. A percentage is null where the mean size is within the margin. Agreement between methods doesn't show that they're right.", "quantities": [{"quantity": "adsorption energy, in eV", "methods_and_checks": ["Plane-wave PAW DFT, with one adsorbate in a periodic slab's cell. A learned potential proposed the poses, r²SCAN+rVV10 relaxed the best, and the other functionals took its lowest structure, which they relaxed again on metals and left as it was elsewhere, so another form may be lower in them. Each value is for the lowest structure found in which the adsorbate stays whole, counted from the clean slab and the free adsorbate, and is negative for binding. A member that reacted in every start, or in effect in its lowest structure, is missing. Reactions weren't searched for and no barrier was calculated, so a member with no remark on a lower product may be only metastable too. Members can also differ in their cell, as each one's coverage shows, and unlike surfaces in their slab's thickness and in how fully they're ended."], "members": [{"member": "bare β-Ga₂O₃(010)", "note": "0.7 per nm²; Ti bonded to the surface's O at 2.03 Å, with 1 Ti–N bond much stretched, with 3 Ga–O bonds of the slab opened; counted from a metastable form of the clean slab; its class is unchecked against measurements; its own record has a doubt", "r²SCAN+rVV10": -4.92, "rev-vdW-DF2": -4.35, "RPBE-D3": -4.3, "HSE06-D3": -4.99, "ωB97M-V": -5.08}, {"member": "fluorinated β-Ga₂O₃(010), with 2.9 terminal F and 8.7 bridging F per nm²", "note": "0.7 per nm²; Ti bonded to the surface's F at 2.05 Å; counted from a metastable form of the clean slab; its class is unchecked against measurements", "r²SCAN+rVV10": -3.68, "rev-vdW-DF2": -3.05, "RPBE-D3": -2.85, "HSE06-D3": -3.42, "ωB97M-V": -3.69}, {"member": "hydroxylated β-Ga₂O₃(010), with 5.8 terminal OH and 5.8 bridging OH per nm²", "note": "0.7 per nm²; Ti bonded to the surface's O at 2.10 Å, with 1 Ti–N bond much stretched; counted from a metastable form of the clean slab; the search also met a lower product of a reaction, at -1.65 eV in r²SCAN+rVV10; its class is unchecked against measurements; its own record has a doubt", "r²SCAN+rVV10": -1.34, "rev-vdW-DF2": -0.99, "RPBE-D3": -1.09, "HSE06-D3": -1.21, "ωB97M-V": -1.29}], "agreement": {"margin": 0.05, "all methods": {"on_each_member's_sign": {"agree": 3, "disagree": 0}, "on_each_pair's_order": {"agree": 3, "disagree": 0}}, "rev-vdW-DF2 against r²SCAN+rVV10": {"on_each_member's_sign": {"agree": 3, "disagree": 0}, "on_each_pair's_order": {"agree": 3, "disagree": 0}, "mean_difference": 0.517, "mean_absolute_difference_as_percent_of_the_mean_size": 15.6, "mean_absolute_difference_in_changes_between_members_as_percent_of_their_mean_size": 7.8}, "RPBE-D3 against r²SCAN+rVV10": {"on_each_member's_sign": {"agree": 3, "disagree": 0}, "on_each_pair's_order": {"agree": 3, "disagree": 0}, "mean_difference": 0.567, "mean_absolute_difference_as_percent_of_the_mean_size": 17.1, "mean_absolute_difference_in_changes_between_members_as_percent_of_their_mean_size": 16.2}, "HSE06-D3 against r²SCAN+rVV10": {"on_each_member's_sign": {"agree": 3, "disagree": 0}, "on_each_pair's_order": {"agree": 3, "disagree": 0}, "mean_difference": 0.107, "mean_absolute_difference_as_percent_of_the_mean_size": 4.6, "mean_absolute_difference_in_changes_between_members_as_percent_of_their_mean_size": 9.2}, "ωB97M-V against r²SCAN+rVV10": {"on_each_member's_sign": {"agree": 3, "disagree": 0}, "on_each_pair's_order": {"agree": 3, "disagree": 0}, "mean_difference": -0.04, "mean_absolute_difference_as_percent_of_the_mean_size": 2.2, "mean_absolute_difference_in_changes_between_members_as_percent_of_their_mean_size": 5.9}}}]}